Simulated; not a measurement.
{"property": "local vibrational modes of a defect", "host": "silicon", "formula": "Si", "defect": "Al on a site of Si paired with an interstitial Cu", "symbol": "Al_Si–Cu_i", "charge": "0", "space_group_of_the_host": "Fd-3m", "series": ["Local modes of Al on a site of Si paired with another defect, in silicon", "Local modes of Al_Si–Cu_i in silicon, by charge", "Local modes of Al_Si–Cu_i(0) across hosts"], "method": "Every value is calculated by DFT, and not measured, in the plane-wave PAW program VASP 6.6.1, and is in the meta-GGA r²SCAN unless it's under another method's name. The cell has 216 sites, on the lattice of r²SCAN in our DFT code, with one mean-value k-point, a cutoff of 500 eV and the PAW files Al, Cu_GW and Si. Each run began with a rough one in PBEsol. The form and spin that it starts from were the lowest at this charge in HSE06, in a search of many sites, shapes and spins in our DFT code, on an earlier build, in which this charge is stable for some Fermi levels. That leaves out states whose carrier spreads into the host's bands. Such a search misses a lower form in about 4% of cases. r²SCAN relaxed that start, and moved the light atom (Al#1) by ±0.02 Å along three axes. The other force constants began as the perfect supercell's in r²SCAN, with guessed springs for new bonds. Those that a local mode needs were then calculated, by further moves along it, until at least 95% of it lay along calculated moves. That analysis is by our own code. To compare methods, r²SCAN, the screened hybrid HSE06 and the GGAs PBEsol and RPBE were each set to relax the defect in a cell of 64 sites with one k-point, and to move one light atom there along its stiffest axis. All keep that one lattice. Each method's own would change its values. There is no dispersion term, spin–orbit coupling, temperature or zero-point expansion of the lattice.", "lab_check": "For modes of heavier atoms, r²SCAN passed a check against 45 measured lines in semiconductors, with none in an oxide. It found no mode for one. Its harmonic values of the rest were 2.0% off on average and 9% at worst, and its changes between defects in one host were 8% off, with the right sign in 269 of the 270 that were over 3%. HSE06 was about 2% off, and PBEsol and RPBE 3 to 4% too low. Over both H and heavier atoms, 45 isotope shifts were 4.6% off. Most of the measured lines were read in abstracts, reviews and tables, and no mode in a gap of the host's bands was among them.", "known_error": "In four defects in silicon, a 2×2×2 k-mesh changed the local modes in this cell by at most 1.3%. But it changed the two of H beside Pt by 6% and 25%, and H beside Ag didn't converge on it, so a defect with a deep level and a soft bond can be much further off. Harder PAW files at 950 eV changed 115 defects' modes by 0.5% on average and 7% at most. Moving every atom changed three defects' by at most 0.2%. A mode near a band's edge can count as local in one cell and not in another, and one can be missed if it's weakly localised, above all in a gap, or if it lies mostly on a displaced neighbour. Under 1,000 cm⁻¹ HSE06's values, which come from its forces, are now and then rough. ", "definitions": "A local mode here lies outside the perfect crystal's phonon bands (over 1% above their top, or in a gap and 2.5% clear of them), and has at least 30% of its kinetic energy on the light atoms and their neighbours. The defect's other atoms may have modes of their own, which are given apart, and only where they were calculated and lie over 2% above the bands. The point group is that of the atoms within about 3 Å of the defect, to 0.05 Å. Modes that it makes degenerate are given as one, at their mean, since the cell's shape and its k-points can split them, and can lower the point group too. Wavenumbers are harmonic unless they're called anharmonic, and are for each element's commonest isotope. Whether a mode shows in infrared absorption or Raman scattering isn't calculated. A light atom's force constants and own wavenumbers are with every other atom held, along its three principal axes, and aren't lines of a spectrum. Its quartiles are those of the wavenumbers among which its kinetic energy along that axis is shared once all atoms move. Inside the host's bands these are rough, since they rest mostly on the perfect crystal's force constants, and are no sharp lines. A small v is a vacancy.", "structure_in_r²SCAN": {"shape": "One Al lies on a 4-fold site of Si, with 4 Si at 2.36 to 2.48 Å and 1 Cu at 2.37 Å. One Cu lies between the sites, with 1 Al at 2.37 Å and 9 Si at 2.48 to 2.87 Å. Those two atoms are 2.37 Å apart.", "point_group": "C3v", "atoms_Å": {"Al#1": "0.000 0.000 0.000", "Si#2": "-1.371 1.363 -1.360", "Cu#3": "1.344 -1.381 1.375", "Si#4": "1.496 1.262 1.504", "Si#5": "1.497 -1.503 -1.264", "Si#6": "-1.271 -1.503 1.504"}, "largest_force_left_eV/Å": 0.008}, "electrons_in_r²SCAN": {"net_spin_μB": 0, "least_gap_within_one_spin_at_the_k_point_eV": 0.95, "energies_of_other_net_spins_above_it_unrelaxed_with_64_sites_and_one_k_point_eV": {"2 μB": 0.97}}, "top_of_the_host's_phonon_bands_in_r²SCAN": "519 cm⁻¹, from the force constants of a perfect cell of 216 sites.", "local_modes": "In r²SCAN none was found about Al#1, whose motion is shared among the host's own modes, or only weakly localised.", "light_atoms_in_r²SCAN": [{"atom": "Al#1", "neighbours_Å": {"Si#2": 2.364, "Cu#3": 2.367, "Si#4": 2.468, "Si#5": 2.469, "Si#6": 2.477}, "principal_axes": [{"axis": "-0.58 0.57 -0.57", "force_constant_eV/Å²": 19.0, "own_wavenumber_cm⁻¹": 438, "quartiles_cm⁻¹": [300, 520, 520]}, {"axis": "0.03 0.72 0.69", "force_constant_eV/Å²": 7.93, "own_wavenumber_cm⁻¹": 283, "quartiles_cm⁻¹": [150, 220, 370]}, {"axis": "0.81 0.39 -0.44", "force_constant_eV/Å²": 7.66, "own_wavenumber_cm⁻¹": 278, "quartiles_cm⁻¹": [150, 220, 370]}]}], "own_wavenumber_of_Al#1_along_its_stiffest_axis": {"by_method_with_64_sites_and_one_k_point_cm⁻¹": {"r²SCAN": 445, "HSE06": 442, "PBEsol": 431, "RPBE": 436}, "methods'_range_as_%_of_their_mean": 3.1}, "bonds_by_method_with_64_sites_and_one_k_point_Å": {"Al#1–Si#2": {"r²SCAN": 2.355, "HSE06": 2.356, "PBEsol": 2.36, "RPBE": 2.357}}, "host_crystal": {"primitive_cell_Å": ["0.0000 2.7221 -2.7221", "-2.7221 -2.7221 0.0000", "0.0000 2.7221 2.7221"], "supercell_matrices": {"216 sites": [[-3, -6, -3], [-3, 0, 3], [-3, 0, -3]], "64 sites": [[-2, -4, -2], [-2, 0, 2], [-2, 0, -2]]}}, "run_times": ["r²SCAN relaxation, force constants and local modes, in VASP, in the main cell (217 atoms): 7,367 s on 32 vCPUs (AMD EPYC).", "r²SCAN relaxation and displacements, in VASP, in the small cell (65 atoms): 451 s on 16 vCPUs (AMD EPYC).", "HSE06 relaxation and displacements, in VASP, in the small cell (65 atoms): 504 s on 16 vCPUs (AMD EPYC).", "PBEsol relaxation and displacements, in VASP, in the small cell (65 atoms): 103 s on 16 vCPUs (AMD EPYC).", "RPBE relaxation and displacements, in VASP, in the small cell (65 atoms): 128 s on 16 vCPUs (AMD EPYC).", "r²SCAN single point at another spin, in VASP, in the small cell (65 atoms): 84 s on 16 vCPUs (Intel Xeon)."]}